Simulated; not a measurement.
{"material": "P-3m1 Sc₂C(01-11) on P4₂/mnm SnO₂(100)", "family": "metals on semiconductors and insulators", "design": {"substrate": "SnO2", "film": "Sc2C", "fit": 1}, "method": "One abrupt interface between two stoichiometric slabs in vacuum, at 0 K, with the film strained to the substrate. Indices are on the axes of each space group's standard setting. Each crystal was relaxed beforehand in r²SCAN+rVV10 in VASP. The learned potential PET-MAD ranked its faces and endings, and with D3 chose the arrangement, and but for magnetic metals and some other magnets set the film's thinning and inner displacements and each slab's far face, which DFT holds as they are. r²SCAN+rVV10 in our DFT code (PAW, 480 eV, dipole correction) relaxed up to 6 Å on each side of the interface, and the same atoms of each slab alone, for up to three pairs of endings. The values are those of the pair with the highest work of separation less the cost of its two cuts, which is the potential's less what the bare slabs gain in DFT. Band edges are those of the unstrained bulk crystals in HSE06, plus any spin–orbit shift from r²SCAN in VASP, lined up by the atoms' potentials in each slab's middle, and followed to the interface along any field there.", "check_against_measurements": {"summary": "The barriers were compared with published measurements on 249 pairs, whatever face was measured and with a pair's two barriers related by its measured gap, and were 0.45 eV off for electrons and 0.53 for holes (root mean square), with the largest misses on wide gaps. Their differences between two substrates under one metal beat predicting none, though for electrons only narrowly without the gaps of over 5 eV, but those between two metals on one substrate didn't: they were 0.44 eV off against 0.38, though 70% of those measured at 0.2 eV or more had the right sign. The works were compared with those of 62 pairs, mostly from liquid drops on ceramics or glass and then raised by 28% (the median by which the solid metals' calculated surface energies exceed their liquids' measured surface tensions), and were 0.76 J/m² too high on average, most of all on nitrides, SiC and diamond, and their differences were worse than predicting none (1.04 against 0.54 J/m²). The dipole is unchecked. Where two metals' barriers were calculated to differ by 0.65 eV or more, the measured difference was typically a third of that, so a ranking of metals is the calculation's, and may not hold in real contacts. The 25 electron barriers that were calculated at 0.6 eV or less, with 1.5 eV or more for holes, were 0.5 eV too low on average. About a fifth of the library was added after this comparison: most of its magnets, ordered alloys and semimetals, every crystal of over 24 atoms, and those with Pr, Nd or a noble gas. Eleven electron barriers with those metals, seven of them Cr's, were then 0.77 eV off, or 0.43 without Cr on BN, which was 2.2 eV too low. Three more were stopped unfinished.", "properties": {"electron barrier": {"bar": "missed, with an error in a change of substrate of 0.63 eV, against a bar of 0.40 and 1.31 for predicting no change", "least_change_taken_as_resolved": "0.65 eV"}, "hole barrier": {"bar": "missed, with an error in a change of substrate of 0.80 eV, against a bar of 0.40 and 1.71 for predicting no change", "least_change_taken_as_resolved": "0.8 eV"}}, "failed": {"a barrier's change between two metals on one substrate": "an error of 0.44 eV, against a bar of 0.40 and 0.38 for predicting no change", "work of separation": "an error in a change of 1.04 J/m², against a bar of 0.45 and 0.54 for predicting no change"}}, "known_limit": "Against measurements of liquid metals on crystals with a gap, this method's works of separation did worse than predicting no change. They are those of ideal, clean faces, and can be many times the measured ones, above all on diamond, SiC and nitrides.", "warnings": ["Nothing tests how far the two crystals would react in time, or whether this interface could be grown. Other faces, endings or oxygen contents can give very different values."], "caution": "Some of these results are doubtful; see the notes after them.", "substrate": {"formula": "SnO2", "space_group": "P4_2/mnm", "lattice_lengths_A": [4.752, 4.752, 3.205], "face": "(100)", "cells_in_the_ending": 1, "outer_planes_before_relaxing": "O, Sn at 0.9 Å, O at 1.8 Å, O at 2.4 Å", "on_the_relaxed_bare_face": "each element's outermost atom lies at a depth of 0.0 Å for O and 1.0 Å for Sn", "hse06_gap_eV": 2.85, "r2scan_rvv10_gap_without_spin_orbit_coupling_eV": 1.75, "spin_orbit_coupling_included": true, "bare_ionisation_energy_eV": 9.28, "bare_electron_affinity_eV": 6.43}, "film": {"formula": "Sc2C", "space_group": "P-3m1", "lattice_lengths_A": [3.322, 3.322, 5.645], "face": "(01-11)", "cells_in_the_ending": 1, "outer_planes_before_relaxing": "ScC, Sc at 0.6 Å, ScC at 2.7 Å", "on_the_relaxed_bare_face": "each element's outermost atom lies at a depth of 0.0 Å for Sc and 0.3 Å for C", "note": "The lattice lengths are the unstrained crystal's, and the bare levels the strained film's.", "bare_work_function_eV": 3.14}, "fit": "3 cells of Sc₂C(01-11) on 4 of SnO₂(100), with [1-101] along [01-2], in 60.9 Å² and 141 atoms; the film is strained by +1.2% and −4.6% in the plane and +0.6% along its normal", "values": {"electron_barrier_eV": -0.76, "hole_barrier_eV": 3.61, "work_of_separation_J_per_m2": 4.43, "shortest_distance_across_A": 1.94, "interface_dipole_eV": -2.53}, "standard_errors": {"electron_barrier_eV": 0.76, "hole_barrier_eV": 0.76, "interface_dipole_eV": 0.76}, "definitions": {"electron_barrier_eV": "The substrate's conduction edge less the Fermi level.", "hole_barrier_eV": "The Fermi level less the substrate's valence edge.", "work_of_separation_J_per_m2": "The energy to part the interface into two relaxed slabs, with the film still strained.", "shortest_distance_across_A": "The shortest distance between an atom of the substrate and one of the film.", "interface_dipole_eV": "How far joining raises the film's levels against the substrate's, from where a common vacuum level puts them.", "standard_errors": "Rough allowances for tied endings, a field in a slab, charge in r²SCAN's bands or a semimetal's gap on the k-mesh. They aren't statistical, and leave out the method's own error."}, "search": ["the learned potential PET-MAD, with D3's dispersion, relaxed 32 placings, and has a work of separation of 4.54 J/m² for this one", "SnO₂ ends, before relaxing and in one cell of its face, in O, Sn at 0.9 Å, O at 1.8 Å, O at 2.4 Å", "Sc₂C ends, before relaxing and in one cell of its face, in ScC, Sc at 0.6 Å, ScC at 2.7 Å"], "other_endings": [], "bonding": "shortest distance across 1.94 Å (Sc–O, the film's atom first); contacts within 1.17 times their covalent radii and 0.7 Å of both atoms' shortest: Sc–O 18.1 per nm² at 1.94–2.38 Å, Sc–Sn 3.3 per nm² at 2.91–3.11 Å", "structure": {"cell_A": [[6.41, 4.752, 0.0], [-6.41, 4.752, 0.0], [0.0, 0.0, 44.8]], "symbols": "O Sn O O Sn O O Sn O O Sn O O Sn O O Sn O O Sn O O Sn O O Sn O O Sn O O Sn O O Sn O O Sn O O Sn O O Sn O O Sn O O Sn O O Sn O O Sn O O Sn O O Sn O O Sn O O Sn O O Sn O O Sn O O Sn O O Sn O O Sn O O Sn O O Sn O O Sn O O Sn O Sc C Sc Sc C Sc Sc C Sc Sc C Sc Sc C Sc Sc C Sc Sc C Sc Sc C Sc Sc C Sc Sc C Sc Sc C Sc Sc C Sc Sc C Sc Sc C Sc Sc C Sc", "substrate_atoms": 96, "positions_from_the_learned_potential_A": [[-3.21, 6.48, 7.0], [-1.6, 7.07, 8.03], [3.2, 3.43, 8.89], [-1.6, 5.72, 9.55], [-3.21, 4.76, 10.44], [4.81, 3.82, 11.34], [-3.2, 6.2, 11.89], [-1.6, 7.13, 12.81], [3.2, 3.3, 13.73], [-1.6, 5.68, 14.26], [-3.2, 4.75, 15.18], [4.81, 3.83, 16.11], [-3.2, 6.2, 16.64], [-1.6, 7.13, 17.56], [3.2, 3.3, 18.48], [-1.6, 5.68, 19.01], [-3.2, 4.75, 19.94], [4.81, 3.85, 20.91], [-3.19, 6.18, 21.46], [-1.6, 7.12, 22.33], [3.19, 3.31, 23.3], [-1.63, 5.78, 23.99], [-3.33, 4.7, 24.73], [2.84, 7.34, 27.56], [-0.0, 1.73, 7.0], [1.6, 2.32, 8.03], [0.0, 3.43, 8.89], [-4.81, 5.72, 9.55], [-0.0, 0.01, 10.44], [1.6, 3.82, 11.34], [0.0, 1.45, 11.89], [1.6, 2.38, 12.81], [-0.0, 3.3, 13.73], [-4.81, 5.68, 14.26], [0.0, 0.0, 15.18], [1.6, 3.83, 16.11], [-0.0, 1.45, 16.64], [1.6, 2.38, 17.56], [-0.0, 3.3, 18.48], [-4.81, 5.68, 19.01], [0.0, 0.0, 19.94], [1.61, 3.87, 20.91], [0.0, 1.49, 21.38], [1.6, 2.39, 22.28], [-0.0, 3.31, 23.32], [-4.87, 5.78, 23.77], [0.0, 0.01, 24.68], [1.18, 4.33, 26.41], [-0.0, 6.48, 7.0], [1.6, 7.07, 8.03], [0.0, 8.18, 8.89], [1.6, 5.72, 9.55], [-0.0, 4.76, 10.44], [-4.81, 3.82, 11.34], [0.0, 6.2, 11.89], [1.6, 7.13, 12.81], [0.0, 8.05, 13.73], [1.6, 5.68, 14.26], [0.0, 4.75, 15.18], [-4.81, 3.83, 16.11], [0.0, 6.2, 16.64], [1.6, 7.13, 17.56], [0.0, 8.05, 18.48], [1.6, 5.68, 19.01], [0.0, 4.75, 19.94], [-4.81, 3.85, 20.9], [-0.0, 6.13, 21.5], [1.61, 7.12, 22.3], [0.02, 8.01, 23.26], [1.65, 5.75, 23.99], [0.02, 4.76, 24.69], [-3.5, 6.07, 27.73], [3.2, 6.48, 7.0], [-1.6, 2.32, 8.03], [-3.2, 3.43, 8.89], [4.81, 5.72, 9.55], [3.2, 4.76, 10.44], [-1.6, 3.82, 11.34], [3.2, 6.2, 11.89], [-1.6, 2.38, 12.81], [-3.2, 3.3, 13.73], [4.81, 5.68, 14.26], [3.2, 4.75, 15.18], [-1.6, 3.83, 16.11], [3.2, 6.2, 16.64], [-1.6, 2.38, 17.56], [-3.2, 3.3, 18.48], [4.81, 5.68, 19.01], [3.2, 4.75, 19.94], [-1.6, 3.86, 20.9], [3.19, 6.18, 21.43], [-1.6, 2.38, 22.27], [-3.19, 3.3, 23.25], [4.83, 5.74, 23.75], [3.32, 4.74, 24.76], [-1.39, 4.18, 26.06], [0.98, 7.47, 37.8], [-0.45, 2.72, 37.51], [-2.01, 4.31, 37.37], [-0.41, 2.73, 35.27], [-1.99, 4.32, 35.1], [-3.55, 2.73, 34.86], [-1.83, 4.32, 32.84], [-3.39, 2.73, 32.55], [-4.94, 4.31, 32.26], [-3.29, 2.78, 30.14], [-4.91, 4.31, 29.99], [0.01, 4.31, 30.23], [-4.74, 4.31, 27.71], [-0.08, 1.19, 27.63], [-1.62, 2.73, 27.46], [0.98, 4.31, 37.8], [-0.45, 9.06, 37.51], [4.4, 5.9, 37.37], [-0.41, 9.07, 35.27], [4.42, 5.9, 35.1], [2.86, 4.31, 34.86], [4.58, 5.9, 32.84], [3.02, 4.32, 32.55], [1.47, 5.89, 32.26], [3.13, 4.32, 30.28], [1.55, 5.88, 30.01], [-0.05, 1.14, 29.82], [1.57, 5.89, 27.74], [-0.13, 7.27, 27.66], [5.06, 4.23, 27.22], [0.98, 1.14, 37.8], [-0.45, 5.89, 37.51], [-2.01, 7.48, 37.37], [-0.41, 5.9, 35.27], [-1.99, 7.49, 35.1], [-3.55, 5.9, 34.86], [-1.83, 7.49, 32.84], [-3.39, 5.9, 32.55], [1.47, 2.73, 32.26], [-3.3, 5.85, 30.09], [1.54, 2.74, 29.99], [-0.04, 7.46, 29.84], [1.52, 2.69, 27.69], [-1.78, 4.22, 29.12], [-1.59, 5.69, 27.5]], "relaxed_positions_A": [[-3.21, 6.48, 7.0], [-1.6, 7.07, 8.03], [3.2, 3.43, 8.89], [-1.6, 5.72, 9.55], [-3.21, 4.76, 10.44], [4.81, 3.82, 11.34], [-3.2, 6.2, 11.89], [-1.6, 7.13, 12.81], [3.2, 3.3, 13.73], [-1.6, 5.68, 14.26], [-3.2, 4.75, 15.18], [4.81, 3.83, 16.11], [-3.2, 6.2, 16.64], [-1.6, 7.13, 17.56], [3.2, 3.3, 18.48], [-1.6, 5.68, 19.01], [-3.2, 4.75, 19.94], [4.81, 3.83, 20.89], [-3.2, 6.18, 21.43], [-1.6, 7.12, 22.33], [3.19, 3.31, 23.28], [-1.63, 5.78, 23.97], [-3.32, 4.72, 24.75], [2.76, 7.37, 27.17], [-0.0, 1.73, 7.0], [1.6, 2.32, 8.03], [0.0, 3.43, 8.89], [-4.81, 5.72, 9.55], [-0.0, 0.01, 10.44], [1.6, 3.82, 11.34], [0.0, 1.45, 11.89], [1.6, 2.38, 12.81], [0.0, 3.3, 13.73], [-4.81, 5.68, 14.26], [0.0, 0.0, 15.18], [1.6, 3.83, 16.11], [0.0, 1.45, 16.64], [1.6, 2.38, 17.56], [0.0, 3.3, 18.48], [-4.81, 5.68, 19.01], [0.0, 0.0, 19.94], [1.61, 3.84, 20.88], [-0.01, 1.49, 21.37], [1.6, 2.39, 22.29], [0.0, 3.33, 23.3], [-4.9, 5.77, 23.76], [0.0, -0.01, 24.69], [1.14, 4.36, 26.44], [-0.0, 6.48, 7.0], [1.6, 7.07, 8.03], [0.0, 8.18, 8.89], [1.6, 5.72, 9.55], [-0.0, 4.76, 10.44], [-4.81, 3.82, 11.34], [0.0, 6.2, 11.89], [1.6, 7.13, 12.81], [0.0, 8.05, 13.73], [1.6, 5.68, 14.26], [0.0, 4.75, 15.18], [-4.81, 3.83, 16.11], [0.0, 6.2, 16.64], [1.6, 7.13, 17.56], [0.0, 8.05, 18.48], [1.6, 5.68, 19.01], [0.0, 4.75, 19.94], [-4.81, 3.83, 20.88], [0.0, 6.13, 21.47], [1.61, 7.12, 22.31], [0.02, 8.03, 23.22], [1.65, 5.74, 23.97], [0.01, 4.76, 24.71], [-3.46, 6.1, 27.76], [3.2, 6.48, 7.0], [-1.6, 2.32, 8.03], [-3.2, 3.43, 8.89], [4.81, 5.72, 9.55], [3.2, 4.76, 10.44], [-1.6, 3.82, 11.34], [3.2, 6.2, 11.89], [-1.6, 2.38, 12.81], [-3.2, 3.3, 13.73], [4.81, 5.68, 14.26], [3.2, 4.75, 15.18], [-1.6, 3.83, 16.11], [3.2, 6.2, 16.64], [-1.6, 2.38, 17.56], [-3.2, 3.3, 18.48], [4.81, 5.68, 19.01], [3.2, 4.75, 19.94], [-1.61, 3.85, 20.88], [3.2, 6.18, 21.42], [-1.6, 2.39, 22.29], [-3.2, 3.3, 23.26], [4.83, 5.77, 23.78], [3.31, 4.74, 24.75], [-1.44, 4.12, 26.01], [0.97, 7.48, 37.87], [-0.46, 2.73, 37.58], [-2.02, 4.32, 37.44], [-0.41, 2.74, 35.34], [-1.99, 4.33, 35.17], [-3.56, 2.74, 34.93], [-1.84, 4.33, 32.91], [-3.39, 2.74, 32.62], [-4.95, 4.32, 32.33], [-3.25, 2.77, 30.28], [-4.87, 4.32, 30.05], [-0.02, 4.32, 30.2], [-4.68, 4.32, 27.75], [-0.04, 1.16, 27.63], [-1.7, 2.66, 27.44], [0.97, 4.32, 37.87], [-0.46, 9.07, 37.58], [4.39, 5.9, 37.44], [-0.41, 9.08, 35.34], [4.41, 5.91, 35.17], [2.85, 4.32, 34.93], [4.57, 5.91, 32.91], [3.02, 4.33, 32.62], [1.46, 5.9, 32.33], [3.12, 4.33, 30.32], [1.57, 5.91, 30.07], [-0.03, 1.15, 29.85], [1.62, 5.92, 27.74], [-0.14, 7.27, 27.73], [5.1, 4.23, 27.24], [0.97, 1.15, 37.87], [-0.46, 5.9, 37.58], [-2.02, 7.49, 37.44], [-0.41, 5.91, 35.34], [-1.99, 7.49, 35.17], [-3.56, 5.91, 34.93], [-1.84, 7.5, 32.91], [-3.39, 5.91, 32.62], [1.46, 2.74, 32.33], [-3.28, 5.86, 30.12], [1.54, 2.77, 30.02], [0.02, 7.48, 29.9], [1.53, 2.7, 27.72], [-1.82, 4.15, 29.07], [-1.57, 5.64, 27.49]], "largest_force_eV_per_A": 0.034}, "notes_on_the_results": {"warnings": ["The Fermi level has reached r²SCAN's own conduction band, whose carriers hold it back, so the barriers are less sure. The edges are read just behind the relaxed atoms.", "A negative barrier's size isn't reliable, since the edges were corrected after the charge had settled, and the k-mesh misses the band's extremum. It means that there is little or no barrier, and that the other is about the gap.", "The joined cell has rearranged, moving an atom of O in SnO₂ by 4.4 Å and an atom of C in Sc₂C by 2.7 Å, and another search could end elsewhere.", "The crystals have begun to react or mix, and the values include that. These atoms have lost at least half of their shortest bonds to their own crystal, and are bonded to the other: 3 O of SnO₂ (from Sn to Sc)."]}, "run_times": ["structure search with the learned potential PET-MAD and D3 (141 atoms): 286 s on 16 vCPUs (Intel Xeon).", "r²SCAN+rVV10 potentials and edges of a bulk crystal in our DFT code (6 atoms): 6 s on 16 vCPUs (Intel Xeon).", "HSE06 band edges of a bulk crystal in our DFT code (6 atoms): 5 s on 16 vCPUs (AMD EPYC).", "r²SCAN+rVV10 relaxation of a slab in our DFT code, 3 runs (45 to 141 atoms): 43 to 224 s each on 16 vCPUs (AMD EPYC, Intel Xeon).", "r²SCAN+rVV10 single point of a slab in our DFT code, 3 runs (45 to 141 atoms): 24 to 258 s each on 16 vCPUs (Intel Xeon)."]}